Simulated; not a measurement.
{"formula": "Mg3Nb2O8", "space_group": "Cmce", "property": "pair of antisites", "of": {"defect": "Mg and Nb on each other's sites", "charge": 0}, "method": {"name": "r²SCAN supercell, relaxed in a fixed cell", "program": "dft", "known_error": "It wasn't checked against measurement; in our tests larger cells changed it by up to 0.52 eV, and may change it by more where the two atoms aren't neighbours or leave their sites."}, "notes": ["Two nearby atoms of unlike elements, from among Mg and Nb, were exchanged in a supercell of 78 atoms that repeats every 10.5 Å, and all atoms were relaxed in the fixed cell.", "Only the neutral defect was calculated, though in a crystal with a gap a charged one may cost less.", "An element's sites are numbered in the order in which the structure lists them.", "The remaining notes are on the crystal's structure and ground state.", "In a wide-gap oxide of Ti, V, Nb, Ta, Mo or W, the gap in r²SCAN is typically 0 to 15% below the measured edge of absorption, by our tests."], "structure": {"cell": {"a": 6.124, "b": 11.861, "c": 8.574}, "sites": [["Mg", "4a", 0, 0, 0], ["Mg", "8e", 0.25, 0.1305, 0.25], ["Nb", "8f", 0, 0.1246, 0.6176], ["O", "8f", 0, 0.0012, 0.2423], ["O", "8f", 0, 0.2434, 0.2322], ["O", "16g", 0.2418, 0.1162, 0.4917]], "relaxed_in": "r²SCAN", "starting_structure": "a guess, made by putting other elements into another crystal's structure, and relaxing or resizing it with learned potentials"}, "values": {"energy_to_exchange_two_nearby_atoms_eV": 3.6}, "ground_state": {"method": "r²SCAN", "program": "dft", "energy_above_hull_meV_per_atom": 46, "magnetic_order": "none"}, "notes_on_the_results": {"notes": ["The cheapest pair is Mg2–Nb (3.50 Å), whose exchange takes 3.60 eV.", "The mean distance to the atoms that were nearest to each site goes from 2.10 to 2.01 Å with Nb on Mg2's site (6 O, which end at 1.80 to 2.17 Å) and from 1.86 to 1.99 Å with Mg on Nb's site (4 O, which end at 1.88 to 2.11 Å). The distances that shorten by 0.4 Å or more, to under 3.6 Å, are 1 Nb–O from 3.35 to 2.22 Å, 1 Mg–Nb from 3.55 to 3.13 Å, 2 Nb–O from 3.62 to 3.21 Å, 1 O–O from 2.94 to 2.52 Å and 1 O–O from 4.05 to 3.28 Å. One O atom moves by 0.8 Å.", "The crystal's gap in r²SCAN is 4.99 eV, and the swap leaves 10.0 electrons in it, about 0.5 eV above the valence band (from 0.3 to 0.8 eV in this cell), and 2.0 electrons in it, about 1.5 eV above the valence band, and 2.0 empty states in it, about 3.5 eV above the valence band, and 4.0 empty states in it, about 4.0 eV above the valence band, and 2.0 empty states in it, about 4.7 eV above the valence band. Further empty levels lie down to about 0.1 eV under the conduction band.", "A learned potential (PET-OMat) gave DFT its first guesses, and found no other low minimum by pushing the atoms around this pair, leaving aside any in which it goes back. Also relaxed: Mg1–Nb (3.55 Å), 0.20 eV higher; Mg2–Nb (3.58 Å), 0.51 eV higher; Mg2–Nb (3.47 Å), 0.54 eV higher; Mg1–Nb (3.60 Å), 0.98 eV higher."]}, "run_times": {"this_property": ["The learned potential PET-OMat, relaxations of a supercell with an antisite pair (78 atoms, 5 defect positions): 2.3 min on 16 vCPUs (AMD EPYC).", "r²SCAN relaxation in a fixed cell, 7 runs (78 atoms, 6 k-points): from 13 s to 43 s (both of those: 6 steps) on 16 vCPUs, summing to 3.0 min.", "r²SCAN single point, 14 runs: from 12 s (78 atoms, 6 k-points, spin-polarised) to 63 s (78 atoms, 24 k-points) on 16 vCPUs, summing to 5.5 min.", "r²SCAN single point (26 atoms, 18 k-points): 9 s on 4 vCPUs (Intel Xeon).", "Together these used 2.9 vCPU-hours.", "Its runs, timed or not, include those on the perfect crystal."]}}